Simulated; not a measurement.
{"formula": "Ca3Rh4P4", "space_group": "Immm", "property": "plasma frequency and Fermi velocity", "method": {"name": "r²SCAN", "program": "The DFT code and BoltzTraP2 26.3.1", "known_error": "In our tests on 28 metals, its plasma frequencies missed the measured ones by 13% in the median and were mostly too high, most of all in the magnets Fe and FeSn, at 1.7 and 2.6 times the measured."}, "notes": ["BoltzTraP2 interpolated the bands from 1235 irreducible k-points. The sums over the Fermi surface are at 300 K, without spin–orbit coupling. The plasma frequency is Drude's, unscreened. All electrons are taken to have one mean free path λ, which isn't calculated. Correlations that make electrons heavier are left out."], "values": {"plasma_frequency_eV": 2.87, "rms_fermi_velocity_1e5_m_per_s": 3.75, "resistivity_times_mean_free_path_1e-16_ohm_m2": 24.3, "lowest_plasma_frequency_eV": 2.3, "highest_plasma_frequency_eV": 3.35, "resistivity_times_mean_free_path_along_best_axis_1e-16_ohm_m2": 18.1, "resistivity_times_mean_free_path_along_worst_axis_1e-16_ohm_m2": 41.1}, "structure": {"cell": {"a": 4.004, "b": 4.055, "c": 23.478}, "sites": [["Ca", "2a", 0, 0, 0], ["Ca", "4j", 0.5, 0, 0.1424], ["Rh", "4i", 0, 0, 0.2475], ["Rh", "4j", 0.5, 0, 0.4026], ["P", "4i", 0, 0, 0.4514], ["P", "4j", 0.5, 0, 0.3058]], "relaxed_in": "r²SCAN", "starting_structure": "a guess, made by putting other elements into another crystal's structure, and relaxing or resizing it with learned potentials"}, "ground_state": {"method": "r²SCAN", "program": "dft", "energy_above_hull_meV_per_atom": 9, "magnetic_order": "none"}, "notes_on_the_results": {"notes": ["The plasma frequency is 3.35 eV along a, 2.87 along b and 2.30 along c, with a root mean square of 2.87. On their own k-mesh, these sums have 0.39 states per eV and atom at the Fermi level.", "The resistivity times λ is 18.1 × 10⁻¹⁶ Ω m² along a, 22.9 along b and 41.1 along c, with a harmonic mean of 24.3."]}, "run_times": {"this_property": ["r²SCAN single point with band energies, 7 runs (11 atoms, 240 k-points): from 9 s (bands at 86 k-points) to 28 s (bands at 1,235 k-points) on 16 vCPUs (AMD EPYC), summing to 2.3 min.", "BoltzTraP2, band interpolation and Boltzmann transport, 4 runs (11 atoms, 8 bands): from 5 s (86 irreducible k-points) to 12 s (1,235 irreducible k-points) on 4 vCPUs (AMD EPYC), summing to 29 s.", "Together these used 38 vCPU-minutes."]}}